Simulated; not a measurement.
{"property": "how strain changes a point defect's energies", "host": "wurtzite AlN", "formula": "AlN", "defect": "Ti on a site of Al paired with Zr on a site of Al", "symbol": "Ti_Al–Zr_Al", "method": "Plane-wave PAW DFT, in a supercell of 300 sites with one k-point at Γ, Gaussian smearing of 0.01 eV and no symmetry, at 0 K and without vibrations, dispersion or spin–orbit coupling. Each charge starts from its own lowest site, structure and spin, which a search of many sites, rebonded shapes and random moves had found in r²SCAN and HSE06, without strain and with an older build. HSE06 relaxed the atoms to 0.005 eV/Å without strain, and to 0.01 at each strain of the series. DD-r²SCAN and r²SCAN each moved the atoms again, without strain. Each method has its own lattice and elastic constants, and its cutoff's middle is 510 eV in HSE06, 570 eV in DD-r²SCAN and 570 eV in r²SCAN. DD-r²SCAN is a dielectric-dependent global hybrid on r²SCAN, whose 23.6% of exact exchange is the inverse of r²SCAN's optical permittivity. G₀W₀ gives only the slope of the host's gap, on r²SCAN's orbitals and lattice and among 6×6×2 k-points, and warned that its gap or screening isn't converged. Each relaxed cell was searched for lower electronic states, with an open shell's net spin held. A strained one starts from the unstrained structure and magnetic order, so another form may come lower under strain. Dipoles come from the stress less the perfect supercell's, averaged over the defect's own symmetry. Charged formation energies have Kumagai and Oba's correction, with r²SCAN's static permittivity and its slope in the strain. Their dipoles take the band edge's own slope, in place of the program's estimated offset.", "known_error": "Against measurements, and as a share of their mean size, HSE06 missed the volumes of 12 dopants in Si, Ge, GaAs and diamond by 20% on average, the pressure shifts of 16 levels in Si, Ge, GaAs and InP by 19%, and the traceless dipoles of 6 defects in Si and diamond by 26%, with every clear sign right. Most of those levels' shifts are largely the band's own. No other host was checked, and so no oxide or nitride.", "definitions": "Strain and stress are positive in tension. The conventional cell's a lies along x and its b in the plane of x and y, and tensors are listed as xx, yy, zz, yz, xz and xy. The elastic dipole is minus the formation energy's slope in the strain, with the atoms' chemical potentials fixed. The relaxation volume is that energy's slope in the pressure, where 1 Å³ is 6.24 meV/GPa. It's the crystal's change of volume at a fixed number of sites. An atom's listed neighbours are only its nearest, and may leave out bonds that are over about a tenth longer. A charged defect's values depend on where its electrons go, and have the Fermi level tied to the valence band's top unless they name the conduction band. Where a strain splits either edge, dipoles and slopes take its mean, while the series takes the highest valence state and the lowest conduction one. Under biaxial strain the crystal is a film on the named plane with a free face, and under uniaxial stress a bar along the named direction with free sides, both by linear elasticity. Slopes are for the printed orientation under each equivalent plane or direction. The series takes at each sign the one that lowers the energy most, as if the defect could turn. Each charge is oriented and turned by itself, so the difference of two charges' printed slopes needn't be a level's. The values hold only for the printed form and its copies under the host's symmetry. Any form on an unlike site or along an unlike bond (basal instead of along c, or the reverse) wasn't strained, though it can lie close in energy and have slopes of the other sign.", "notes": ["At the charge -1: Another spin lay close in the search, so the spin is uncertain.", "By the search it can also take the charge -2 and +2, at which it wasn't strained."], "host_crystal": {"space_group": "P6_3mc", "a_b_c_Å": {"HSE06": [3.105, 3.105, 4.968], "DD-r²SCAN": [3.094, 3.094, 4.951], "r²SCAN": [3.107, 3.107, 4.979]}, "volume_per_atom_Å3": {"HSE06": 10.37, "DD-r²SCAN": 10.26, "r²SCAN": 10.41}, "bulk_modulus_GPa": {"HSE06": 212, "DD-r²SCAN": 220, "r²SCAN": 210}, "elastic_constants_in_HSE06_GPa": {"C11": 406, "C12": 140, "C13": 110, "C33": 381, "C44": 123, "C66": 133}, "band_gap_eV": {"HSE06": 5.62, "DD-r²SCAN": 6.79, "r²SCAN": 4.91}, "gap_under_pressure_meV_per_GPa": {"HSE06": 43.7, "DD-r²SCAN": 43.8, "r²SCAN": 42.1, "G₀W₀": 47.5}, "dipole_to_add_per_unit_charge_for_the_conduction_band_in_HSE06_eV": [12.2, 12.2, 4.4, 0.0, 0.0, 0.0]}, "states": [{"charge": 1, "net_spin_μB": 1, "structure_in_HSE06": {"point_group_within_0.04_Å": "m", "in_words": "One Zr has 4 N at 2.02 to 2.09 Å, and lies 0.15 Å from a site of Al, which in the perfect crystal has 4 neighbours at a mean 1.89 Å. One Ti has 4 N at 1.94 to 2.07 Å, and lies 0.19 Å from a site of Al, which in the perfect crystal has 4 neighbours at a mean 1.89 Å. The largest moments, in μB, are 0.76 on Ti.", "nearest_atoms_Å": ["Ti 0.00 -0.93 -1.25", "Zr 0.00 0.93 1.25", "N 1.68 -1.80 -1.70", "N -1.68 -1.80 -1.70", "N 0.00 -1.04 0.81", "N 1.71 1.92 0.76", "N -1.71 1.92 0.76", "N 0.00 1.08 -1.61", "N 0.00 0.94 3.34"]}, "Bader_charges_and_volumes_in_HSE06": "Zr +2.33 e and 11.3 Å³; Ti +1.85 e and 8.9 Å³; the perfect host's Al +2.48 e and 3.7 Å³; the perfect host's N -2.48 e and 17.0 Å³", "elastic_dipole_eV": {"HSE06": [19.1, 16.9, 13.7, -1.5, 0.0, 0.0], "DD-r²SCAN": [20.5, 18.2, 14.4, -1.4, 0.0, 0.0], "r²SCAN": [19.0, 17.0, 13.8, -2.1, 0.0, 0.0]}, "relaxation_volume_Å3": {"HSE06": 12.4, "DD-r²SCAN": 12.7, "r²SCAN": 12.6}, "relaxation_volume_with_the_Fermi_level_at_the_conduction_band_Å3": {"HSE06": 19.4, "DD-r²SCAN": 19.7, "r²SCAN": 19.3}, "slopes_of_the_formation_energy": {"meV_per_%_of_biaxial_strain": {"(0 0 1)": {"HSE06": -281, "DD-r²SCAN": -305, "r²SCAN": -284}}, "meV_per_%_of_strain_under_uniaxial_stress": {"[1 0 0]": {"HSE06": -114, "DD-r²SCAN": -123, "r²SCAN": -114}, "[1 1 0], [0 1 0]": {"HSE06": -93, "DD-r²SCAN": -101, "r²SCAN": -95}}}}, {"charge": 0, "net_spin_μB": 2, "structure_in_HSE06": {"point_group_within_0.04_Å": "m", "in_words": "One Zr has 4 N at 2.02 to 2.22 Å, 1 N at 2.69 Å, 1 Ti at 2.81 Å and 2 Al at 2.93 to 2.94 Å, and lies 0.36 Å from a site of Al, which in the perfect crystal has 4 neighbours at a mean 1.89 Å. One Ti has 4 N at 1.99 to 2.10 Å and 1 Zr at 2.81 Å, and lies on a site of Al, which in the perfect crystal has 4 neighbours at a mean 1.89 Å. The host's other largest moves are N by 0.32 Å. The largest moments, in μB, are 1.02 on Ti and 0.42 on Zr.", "nearest_atoms_Å": ["Ti 0.00 -0.85 -1.12", "Zr 0.00 0.85 1.12", "N 1.67 -1.81 -1.62", "N -1.67 -1.81 -1.62", "N 0.00 -1.17 0.96", "N 0.00 1.13 -1.56", "N 1.74 1.94 0.82", "N -1.74 1.94 0.82", "N 0.00 0.92 3.34", "Al 1.64 1.91 -1.07", "Al -1.64 1.91 -1.07"]}, "Bader_charges_and_volumes_in_HSE06": "Zr +2.13 e and 12.0 Å³; Ti +1.68 e and 9.7 Å³", "elastic_dipole_eV": {"HSE06": [23.5, 22.9, 6.3, -4.1, 0.0, 0.0], "DD-r²SCAN": [26.1, 25.2, 7.3, -4.0, 0.0, 0.0], "r²SCAN": [23.5, 23.1, 6.7, -4.2, 0.0, 0.0]}, "relaxation_volume_Å3": {"HSE06": 12.7, "DD-r²SCAN": 13.6, "r²SCAN": 13.0}, "slopes_of_the_formation_energy": {"meV_per_%_of_biaxial_strain": {"(0 0 1)": {"HSE06": -427, "DD-r²SCAN": -472, "r²SCAN": -429}}, "meV_per_%_of_strain_under_uniaxial_stress": {"[1 0 0]": {"HSE06": -156, "DD-r²SCAN": -174, "r²SCAN": -155}, "[1 1 0], [0 1 0]": {"HSE06": -150, "DD-r²SCAN": -165, "r²SCAN": -152}}}}, {"charge": -1, "net_spin_μB": 1, "structure_in_HSE06": {"point_group_within_0.04_Å": "m", "in_words": "One Ti has 4 N at 2.01 to 2.08 Å and 1 Zr at 2.66 Å, and lies on a site of Al, which in the perfect crystal has 4 neighbours at a mean 1.89 Å. One Zr has 3 N at 2.08 to 2.11 Å, 1 N at 2.37 Å, 1 N at 2.59 Å, 1 Ti at 2.66 Å and 2 Al at 2.83 Å, and lies 0.49 Å from a site of Al, which in the perfect crystal has 4 neighbours at a mean 1.89 Å. The host's other largest moves are N by 0.38 Å. The largest moments, in μB, are 0.43 on Zr.", "nearest_atoms_Å": ["Zr 0.00 -0.86 1.02", "Ti 0.00 0.86 -1.02", "N 1.68 1.80 -1.60", "N -1.68 1.80 -1.60", "N 0.00 1.23 1.00", "N 0.00 -1.16 -1.55", "N 1.79 -1.96 0.84", "N -1.79 -1.96 0.84", "N 0.00 -0.92 3.39", "Al 1.64 -1.90 -1.04", "Al -1.64 -1.90 -1.04"]}, "Bader_charges_and_volumes_in_HSE06": "Ti +1.55 e and 10.0 Å³; Zr +1.79 e and 13.2 Å³", "elastic_dipole_eV": {"HSE06": [29.7, 26.5, 2.6, 4.8, 0.0, 0.0], "DD-r²SCAN": [31.5, 28.6, 3.7, 5.1, 0.0, 0.0], "r²SCAN": [29.8, 26.5, 2.9, 4.9, 0.0, 0.0]}, "relaxation_volume_Å3": {"HSE06": 14.0, "DD-r²SCAN": 14.6, "r²SCAN": 14.3}, "relaxation_volume_with_the_Fermi_level_at_the_conduction_band_Å3": {"HSE06": 7.0, "DD-r²SCAN": 7.6, "r²SCAN": 7.5}, "slopes_of_the_formation_energy": {"meV_per_%_of_biaxial_strain": {"(0 0 1)": {"HSE06": -547, "DD-r²SCAN": -580, "r²SCAN": -547}}, "meV_per_%_of_strain_under_uniaxial_stress": {"[1 0 0]": {"HSE06": -214, "DD-r²SCAN": -225, "r²SCAN": -216}, "[1 1 0], [0 1 0]": {"HSE06": -184, "DD-r²SCAN": -197, "r²SCAN": -185}}}}], "levels": [{"transition": "(+1/0)", "above_the_valence_band_eV": {"HSE06": 4.07, "DD-r²SCAN": 4.64, "r²SCAN": 3.41}, "growth_of_its_distance_from_the_valence_band_meV_per_GPa": {"HSE06": 2, "DD-r²SCAN": 6, "r²SCAN": 3}, "growth_of_its_distance_from_the_conduction_band_meV_per_GPa": {"HSE06": 42, "DD-r²SCAN": 38, "r²SCAN": 39}}, {"transition": "(0/-1)", "above_the_valence_band_eV": {"HSE06": 4.7, "DD-r²SCAN": 5.29, "r²SCAN": 4.13}, "growth_of_its_distance_from_the_valence_band_meV_per_GPa": {"HSE06": 8, "DD-r²SCAN": 6, "r²SCAN": 8}, "growth_of_its_distance_from_the_conduction_band_meV_per_GPa": {"HSE06": 36, "DD-r²SCAN": 37, "r²SCAN": 34}}], "agreement_of_the_methods": "Each of the defect's volumes and slopes has 3 methods. Of the 18 that aren't close to zero, they agree on every sign, and their range is a median 8% of the largest size. They agree on the order of the charges' volumes.", "series_in_HSE06": {"hydrostatic_pressure": {"volume_change_%": [-1.5, 0.0, 1.5], "pressure_GPa": [3.27, 0.0, -3.08], "band_gap_eV": [5.761, 5.623, 5.485], "charge_+1": {"change_in_formation_energy_meV": [250, 0, -242], "the_same_at_the_conduction_band_meV": [388, 0, -379], "mean_distance_from_Zr_to_its_4_nearest_N_Å": [2.04, 2.046, 2.051], "mean_distance_from_Ti_to_its_4_nearest_N_Å": [1.989, 1.998, 2.007]}, "charge_0": {"change_in_formation_energy_meV": [256, 0, -249], "mean_distance_from_Zr_to_its_4_nearest_N_Å": [2.095, 2.101, 2.105], "mean_distance_from_Ti_to_its_4_nearest_N_Å": [2.019, 2.03, 2.042]}, "charge_-1": {"change_in_formation_energy_meV": [280, 0, -274], "mean_distance_from_Ti_to_its_4_nearest_N_Å": [2.031, 2.041, 2.051], "mean_distance_from_Zr_to_its_3_nearest_N_Å": [2.092, 2.099, 2.106]}, "(+1/0)_above_the_valence_band_eV": [4.08, 4.074, 4.067], "(0/-1)_above_the_valence_band_eV": [4.727, 4.703, 4.678]}, "biaxial_strain_on_(0 0 1)": {"strain_%": [-2.0, -1.0, 0.0, 1.0, 2.0], "stress_GPa": [-10.51, -5.05, 0.0, 4.65, 8.92], "volume_change_per_unit_strain": 1.42, "band_gap_eV": [6.014, 5.84, 5.623, 5.405, 5.189], "rise_of_the_valence_top_beyond_its_mean_slope_meV": [28, -2, 0, -4, -15], "charge_+1": {"change_in_formation_energy_meV": [564, 273, 0, -287, -582], "the_same_at_the_conduction_band_meV": [955, 490, 0, -504, -1016], "mean_distance_from_Zr_to_its_4_nearest_N_Å": [2.027, 2.036, 2.046, 2.056, 2.067], "mean_distance_from_Ti_to_its_4_nearest_N_Å": [1.973, 1.985, 1.998, 2.01, 2.023]}, "charge_0": {"change_in_formation_energy_meV": [848, 426, 0, -428, -857], "mean_distance_from_Zr_to_its_4_nearest_N_Å": [2.082, 2.092, 2.101, 2.105, 2.109], "mean_distance_from_Ti_to_its_4_nearest_N_Å": [1.998, 2.013, 2.03, 2.053, 2.078]}, "charge_-1": {"change_in_formation_energy_meV": [1071, 551, 0, -539, -1064], "mean_distance_from_Ti_to_its_4_nearest_N_Å": [2.013, 2.026, 2.041, 2.056, 2.071], "mean_distance_from_Zr_to_its_3_nearest_N_Å": [2.074, 2.087, 2.099, 2.113, 2.126]}, "(+1/0)_above_the_valence_band_eV": [4.358, 4.228, 4.074, 3.933, 3.799], "(0/-1)_above_the_valence_band_eV": [4.926, 4.827, 4.703, 4.592, 4.496]}, "uniaxial_stress_along_[1 0 0]_unless_another_is_named": {"strain_%": [-1.0, 0.0, 1.0], "stress_GPa": [-3.53, 0.0, 3.35], "volume_change_per_unit_strain": 0.51, "band_gap_eV": [5.698, 5.623, 5.544], "charge_+1": {"direction": ["[1 1 0]", null, "[1 0 0]"], "change_in_formation_energy_meV": [88, 0, -117], "the_same_at_the_conduction_band_meV": [164, 0, -196], "mean_distance_from_Zr_to_its_4_nearest_N_Å": [2.042, 2.046, 2.049], "mean_distance_from_Ti_to_its_4_nearest_N_Å": [1.994, 1.998, 2.002]}, "charge_0": {"direction": ["[1 1 0]", null, "[1 0 0]"], "change_in_formation_energy_meV": [146, 0, -160], "mean_distance_from_Zr_to_its_4_nearest_N_Å": [2.097, 2.101, 2.102], "mean_distance_from_Ti_to_its_4_nearest_N_Å": [2.025, 2.03, 2.039]}, "charge_-1": {"direction": ["[1 1 0]", null, "[1 0 0]"], "change_in_formation_energy_meV": [180, 0, -216], "mean_distance_from_Ti_to_its_4_nearest_N_Å": [2.036, 2.041, 2.046], "mean_distance_from_Zr_to_its_3_nearest_N_Å": [2.095, 2.099, 2.104]}, "(+1/0)_above_the_valence_band_eV": [4.132, 4.074, 4.032], "(0/-1)_above_the_valence_band_eV": [4.737, 4.703, 4.646]}}, "run_times": ["HSE06 relaxation and search for lower states of the perfect supercell, in the DFT code (300 atoms): 30 s on one H100.", "HSE06 relaxation and search for lower states, in the DFT code, 3 runs (300 atoms): 46 to 60 s each on one H100.", "HSE06 relaxations and searches for lower states under strain of the perfect supercell, in the DFT code, 4 runs (300 atoms): 50 to 97 s each on one H200.", "HSE06 relaxations and searches for lower states under strain, in the DFT code, 3 runs (300 atoms): 299 to 362 s each on one H100.", "DD-r²SCAN relaxation and search for lower states of the perfect supercell, in the DFT code (300 atoms): 43 s on one H200.", "DD-r²SCAN relaxation and search for lower states, in the DFT code, 3 runs (300 atoms): 69 to 112 s each on one H100.", "r²SCAN relaxation and search for lower states of the perfect supercell, in the DFT code (300 atoms): 66 s on 16 vCPUs (AMD EPYC).", "r²SCAN relaxation and search for lower states, in the DFT code, 3 runs (300 atoms): 267 to 332 s each on 16 vCPUs (AMD EPYC 9755, Intel Xeon 6975P-C)."]}